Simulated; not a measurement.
{"series": "Pairs of F on a site of O with a defect on a site of O in monoclinic HfO2, at the charge +3", "what_changes": "the partner", "about": "These values are gathered from the members' own records, and the series may have further members that aren't given here. A pair of members is compared in the methods that have both. The methods disagree on it if two put it in opposite orders, each by more than any stated margin, and it's otherwise too close to tell if one is within that margin. Signs are counted likewise. A percentage is null where the mean size is within the margin. Agreement between methods doesn't show that they're right.", "quantities": [{"quantity": "the relaxation volume with the Fermi level tied to the conduction band's edge, in Å³", "methods_and_checks": ["Plane-wave PAW DFT, from supercells' stresses, with each method on its own lattice. Against measurements, and as a share of their mean size, HSE06 missed the volumes of 12 dopants in Si, Ge, GaAs and diamond by 20% on average, the pressure shifts of 16 levels in Si, Ge, GaAs and InP by 19%, and the traceless dipoles of 6 defects in Si and diamond by 26%, with every clear sign right. Most of those levels' shifts are largely the band's own. No other host was checked, and so no oxide or nitride."], "members": [{"member": "N on a site of O", "note": "In the search this pair lay above its separated parts at every Fermi level, so it isn't bound, and would last only while they can't move.", "HSE06": 4.7, "DD-r²SCAN": 6.5, "r²SCAN": 6.1}, {"member": "S on a site of O", "note": "In the search this pair lay above its separated parts at every Fermi level, so it isn't bound, and would last only while they can't move.", "HSE06": 9.1, "DD-r²SCAN": 10.9, "r²SCAN": 10.5}, {"member": "a vacancy of O", "note": "In the search this pair lay above its separated parts at every Fermi level, so it isn't bound, and would last only while they can't move.", "HSE06": 1.8, "DD-r²SCAN": 3.3, "r²SCAN": 2.7}], "agreement": {"margin": 0.7, "all methods": {"on_each_member's_sign": {"agree": 3, "disagree": 0}, "on_each_pair's_order": {"agree": 3, "disagree": 0}}, "DD-r²SCAN against HSE06": {"on_each_member's_sign": {"agree": 3, "disagree": 0}, "on_each_pair's_order": {"agree": 3, "disagree": 0}, "mean_difference": 1.7, "mean_absolute_difference_as_percent_of_the_mean_size": 32.7, "mean_absolute_difference_in_changes_between_members_as_percent_of_their_mean_size": 4.1}, "r²SCAN against HSE06": {"on_each_member's_sign": {"agree": 3, "disagree": 0}, "on_each_pair's_order": {"agree": 3, "disagree": 0}, "mean_difference": 1.23, "mean_absolute_difference_as_percent_of_the_mean_size": 23.7, "mean_absolute_difference_in_changes_between_members_as_percent_of_their_mean_size": 6.8}}}]}